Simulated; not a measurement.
{"subject": "Diffusion of H along the Σ9 (221)[1-10] symmetric tilt boundary of Mo (bcc)", "series": ["Solutes and the host's own atoms diffusing along the Σ9 (221)[1-10] symmetric tilt boundary of Mo (bcc), in which the moving element changes", "Diffusion of H along grain boundaries of Mo (bcc), in which the boundary changes", "Diffusion of H along the Σ9 (221)[1-10] symmetric tilt boundary of metals, in which the host changes"], "method": "Plane-wave PAW r²SCAN, at a cutoff of 510 eV, with no spin–orbit coupling, zero-point energy, tunnelling or entropy. The periodic cell has 144 sites and one defect, 9.5 Å from its images. Its size is fixed, as are the atoms at its second boundary, 12.9 Å away. The perfect crystal's cell has 128 sites, and meshes that are about as dense. A learned potential proposed the defect's forms and the hops between them, some of several atoms at once, within about 4.5 Å of the boundary. An optimiser of ours then relaxed on r²SCAN's forces the forms that might be lowest, and the forms and saddles of the lowest routes, aiming at 0.03 eV/Å, on 4 k-points and with a Gaussian smearing of 0.25 eV. Those runs had no spin. Hops in which atoms pass from site to site in a ring round the cell were left out. Each relaxed hop was traced from end to end, in steps that move no atom by more than about 0.7 Å, so a short one may have no points but its ends and its top. No frequencies were calculated. Each energy is a single point on 26 k-points, with a search for lower electronic states, extrapolated from a smearing of 0.15 eV. There the program solves a few k-points and interpolates to the rest, and the search's trials take a coarser mesh. The other methods are such single points on r²SCAN's deciding structures, on 26 k-points, scaled to their own volume of Mo: PBEsol (480 eV, lengths × 0.9932) and RPBE (480 eV, lengths × 1.008). Lengths, charges and moments are r²SCAN's. A route is a chain of hops that carries H on without end, at least partly along the named direction, and its migration barrier is its highest point over that defect's lowest form. Each activation energy counts from the lowest state in its own cell, so where the boundary binds the mover it can have a higher one than the crystal and still carry more. An activation energy adds the cost of forming that defect from the lowest state of H in the same cell, with the host's atoms taken from or given to the perfect crystal. H was made to travel only as an interstitial.", "known_errors": "In random cases without a gap, a second search, twice as hard and on another potential, changed the easiest direction's value by 0.03 eV on average (2% of the mean value), and by over 0.1 eV in 4 of 32, and the other direction's by 0.02 eV on average (1% of the mean value), and by over 0.1 eV in 3 of 32. In tests, mostly of metals' grain boundaries, a new search in a cell of about twice the area changed the easiest direction's value by 0.15 eV on average (8% of the mean value), and by over 0.1 eV in 7 of 12, and the other direction's by 0.13 eV on average (6% of the mean value), and by over 0.1 eV in 3 of 11. One ordered boundary or interface at 0 K isn't a real one, which is more disordered and has many routes.", "lab_check": "This sort missed its lab check, of activation energies in metals. Differences between guests in one metal were off by 0.41 eV, or 148% of their measured size. Differences between metals' self-diffusion were off by 0.50 eV, or 54% of their measured size. Most guests' measurements are of the triple product, which includes segregation, and were compared with the route's top over the guest in the perfect crystal. The median of three of our higher-energy boundaries stood for a polycrystal. Each was taken in its easiest direction, though a real polycrystal needs the harder ones too.", "clean_boundary": {"method": "r²SCAN", "crystal": "bcc", "sigma": 9, "disorientation_deg": 38.94, "energy_J_m2": 2.258, "excess_volume_A": 0.25, "work_of_separation_J_m2": 4.32, "roomiest_hole_radius_A": 2.11, "roomiest_hole_radius_in_the_bulk_A": 1.76, "repeat_in_coincidence_cells": 1, "found_by": "A search of 2,427 trials on interatomic potentials, ranked by the learned PET-MAD, varied the grains' slide, the boundary's number of atoms and its repeat, at the crystal's composition. r²SCAN relaxed the lowest candidates, and this is the lowest of those that ended soundly, or the simplest that ties with it. Another form lies within 3% of its energy."}, "in_the_perfect_crystal": [{"defect": "H on a site", "searched": {"PET-MAD": {"starts": 5, "forms": 1}, "r²SCAN": {"forms": 1}}, "forms": [{"form": "A", "H": {"neighbours_A": {"Mo": [1.88, 2.21, 2.23, 2.26, 2.28]}, "next_atom_beyond_those_A": 3.34, "Voronoi_volume_A3": 13.6, "from_the_nearest_Mo_site_A": 1.26, "Bader_charge_e": -0.41}, "over_the_lowest_form_eV": {"r²SCAN": 0.0}}], "lowest_form_over_the_lowest_state_of_H_here_eV": {"r²SCAN": 2.03, "PBEsol": 1.92, "RPBE": 1.8}}, {"defect": "H as an interstitial", "searched": {"PET-MAD": {"starts": 18, "forms": 1, "paths": 12}, "r²SCAN": {"forms": 1, "paths": 2, "further_tops_looked_at": 1}}, "forms": [{"form": "A", "H": {"neighbours_A": {"Mo": [1.83, 1.83, 1.83, 1.83]}, "next_atom_beyond_those_A": 2.85, "Voronoi_volume_A3": 8.8, "Bader_charge_e": -0.56}, "over_the_lowest_form_eV": {"r²SCAN": 0.0}}], "lowest_form_over_the_lowest_state_of_H_here_eV": {"r²SCAN": 0.0, "PBEsol": 0.0, "RPBE": 0.0}, "main_hops": [{"hop": 1, "between_forms": ["A", "A"], "atoms_that_move_A": [["H", 1.11]], "H_at_the_top": {"neighbours_A": {"Mo": [1.77, 1.77, 1.82]}, "next_atom_beyond_those_A": 2.28, "Voronoi_volume_A3": 8.8, "Bader_charge_e": -0.54}, "top_over_its_two_ends_eV": {"r²SCAN": [0.17, 0.17]}, "top_over_the_lowest_form_eV": {"r²SCAN": 0.17}}], "lowest_route_in_any_direction": {"hops_in_a_repeat": 3, "repeat_A": 2.74, "highest_hop": 1, "migration_barrier_eV": {"r²SCAN": 0.17, "PBEsol": 0.16, "RPBE": 0.16}}}], "at_the_boundary": [{"defect": "H on a site", "searched": {"PET-MAD": {"starts": 33, "forms": 20}, "r²SCAN": {"forms": 3}}, "forms": [{"form": "A", "H": {"height_A": 0.43, "neighbours_A": {"Mo": [1.91, 2.03, 2.09, 2.26, 2.45]}, "next_atom_beyond_those_A": 3.29, "Voronoi_volume_A3": 12.5, "from_the_nearest_Mo_site_A": 1.22, "Bader_charge_e": -0.48}, "over_the_lowest_form_eV": {"r²SCAN": 0.0}}], "lowest_form_over_the_lowest_state_of_H_here_eV": {"r²SCAN": 0.52, "PBEsol": 0.59, "RPBE": 0.52}}, {"defect": "H as an interstitial", "searched": {"PET-MAD": {"starts": 123, "forms": 63, "paths": 1163}, "r²SCAN": {"forms": 20, "paths": 6, "further_tops_looked_at": 33}}, "forms": [{"form": "A", "H": {"height_A": 0.75, "neighbours_A": {"Mo": [1.93, 2.01, 2.04, 2.06, 2.43]}, "next_atom_beyond_those_A": 3.13, "Voronoi_volume_A3": 11.4, "Bader_charge_e": -0.48}, "over_the_lowest_form_eV": {"r²SCAN": 0.0}}, {"form": "B", "H": {"height_A": 0.75, "neighbours_A": {"Mo": [1.93, 2.01, 2.05, 2.06, 2.42]}, "next_atom_beyond_those_A": 3.14, "Voronoi_volume_A3": 11.4, "Bader_charge_e": -0.48}, "over_the_lowest_form_eV": {"r²SCAN": 0.0}}, {"form": "C", "H": {"height_A": 0.5, "neighbours_A": {"Mo": [2.01, 2.02, 2.05, 2.05, 2.26, 2.32]}, "next_atom_beyond_those_A": 3.34, "Voronoi_volume_A3": 10.0, "Bader_charge_e": -0.48}, "over_the_lowest_form_eV": {"r²SCAN": 0.05}}, {"form": "D", "H": {"height_A": 0.74, "neighbours_A": {"Mo": [1.99, 2.01, 2.02, 2.16, 2.48, 2.48]}, "next_atom_beyond_those_A": 3.07, "Voronoi_volume_A3": 10.9, "Bader_charge_e": -0.47}, "over_the_lowest_form_eV": {"r²SCAN": 0.05}}, {"form": "E", "H": {"height_A": 0.73, "neighbours_A": {"Mo": [1.94, 2.01, 2.05, 2.07, 2.43]}, "next_atom_beyond_those_A": 3.12, "Voronoi_volume_A3": 11.5, "Bader_charge_e": -0.49}, "host_atoms_well_off_their_sites": 1, "over_the_lowest_form_eV": {"r²SCAN": 0.11}}, {"form": "F", "H": {"height_A": 1.91, "neighbours_A": {"Mo": [1.94, 1.94, 2.01, 2.03]}, "next_atom_beyond_those_A": 2.52, "Voronoi_volume_A3": 10.4, "Bader_charge_e": -0.5}, "over_the_lowest_form_eV": {"r²SCAN": 0.42}}, {"form": "G", "H": {"height_A": 2.32, "neighbours_A": {"Mo": [1.93, 1.95, 1.96, 1.97]}, "next_atom_beyond_those_A": 2.56, "Voronoi_volume_A3": 9.9, "Bader_charge_e": -0.51}, "over_the_lowest_form_eV": {"r²SCAN": 0.52}}], "lowest_form_over_the_lowest_state_of_H_here_eV": {"r²SCAN": 0.0, "PBEsol": 0.0, "RPBE": 0.0}, "main_hops": [{"hop": 1, "between_forms": ["A", "A"], "atoms_that_move_A": [["H", 0.37]], "H_at_the_top": {"height_A": 0.75, "neighbours_A": {"Mo": [1.93, 2.01, 2.04, 2.06, 2.43]}, "next_atom_beyond_those_A": 3.13, "Voronoi_volume_A3": 11.4, "Bader_charge_e": -0.48}, "top": "Its higher end, as no barrier was found between the two.", "top_over_its_two_ends_eV": {"r²SCAN": [0.0, 0.0]}, "top_over_the_lowest_form_eV": {"r²SCAN": 0.0}}, {"hop": 2, "between_forms": ["A", "D"], "atoms_that_move_A": [["H", 1.6]], "H_at_the_top": {"height_A": 0.9, "neighbours_A": {"Mo": [1.89, 1.97, 2.04]}, "next_atom_beyond_those_A": 2.43, "Voronoi_volume_A3": 11.4, "Bader_charge_e": -0.45}, "top_over_its_two_ends_eV": {"r²SCAN": [0.23, 0.18]}, "top_over_the_lowest_form_eV": {"r²SCAN": 0.23}}, {"hop": 3, "between_forms": ["D", "F"], "atoms_that_move_A": [["H", 2.98]], "H_at_the_top": {"height_A": 1.49, "neighbours_A": {"Mo": [1.89, 1.99, 2.02, 2.34, 2.37, 2.47]}, "next_atom_beyond_those_A": 2.86, "Voronoi_volume_A3": 10.2, "Bader_charge_e": -0.48}, "top_over_its_two_ends_eV": {"r²SCAN": [0.46, 0.08]}, "top_over_the_lowest_form_eV": {"r²SCAN": 0.51}}, {"hop": 4, "between_forms": ["D", "F"], "atoms_that_move_A": [["H", 2.79]], "H_at_the_top": {"height_A": 1.49, "neighbours_A": {"Mo": [1.88, 2.0, 2.03, 2.34, 2.37, 2.47]}, "next_atom_beyond_those_A": 2.86, "Voronoi_volume_A3": 10.2, "Bader_charge_e": -0.48}, "top_over_its_two_ends_eV": {"r²SCAN": [0.46, 0.08]}, "top_over_the_lowest_form_eV": {"r²SCAN": 0.51}}, {"hop": 5, "between_forms": ["F", "G"], "atoms_that_move_A": [["H", 1.66]], "H_at_the_top": {"height_A": 2.1, "neighbours_A": {"Mo": [1.84, 1.87, 1.94]}, "next_atom_beyond_those_A": 2.35, "Voronoi_volume_A3": 10.5, "Bader_charge_e": -0.49}, "top_over_its_two_ends_eV": {"r²SCAN": [0.19, 0.09]}, "top_over_the_lowest_form_eV": {"r²SCAN": 0.62}}, {"hop": 6, "between_forms": ["A", "G"], "atoms_that_move_A": [["H", 2.28]], "H_at_the_top": {"height_A": 1.6, "neighbours_A": {"Mo": [1.75, 1.76, 1.78, 2.23]}, "next_atom_beyond_those_A": 2.83, "Voronoi_volume_A3": 10.1, "Bader_charge_e": -0.54}, "top_over_its_two_ends_eV": {"r²SCAN": [0.72, 0.2]}, "top_over_the_lowest_form_eV": {"r²SCAN": 0.72}}], "lowest_route_along_[1-10]": {"hops_in_a_repeat": 5, "repeat_A": {"[1-10]": 4.46, "[11-4]": 0.0}, "highest_hop": 4, "migration_barrier_eV": {"r²SCAN": 0.51, "PBEsol": 0.54, "RPBE": 0.5}}, "lowest_route_along_[11-4]": {"hops_in_a_repeat": 4, "repeat_A": {"[1-10]": 2.23, "[11-4]": 6.68}, "highest_hop": 6, "migration_barrier_eV": {"r²SCAN": 0.72, "PBEsol": 0.77, "RPBE": 0.67}}}], "result": {"in the perfect crystal": {"carried_in_r²SCAN_by": "H as an interstitial", "activation_energy_eV": {"r²SCAN": 0.17, "PBEsol": 0.16, "RPBE": 0.16}}, "along [1-10]": {"carried_in_r²SCAN_by": "H as an interstitial", "activation_energy_eV": {"r²SCAN": 0.51, "PBEsol": 0.54, "RPBE": 0.5}}, "along [11-4]": {"carried_in_r²SCAN_by": "H as an interstitial", "activation_energy_eV": {"r²SCAN": 0.72, "PBEsol": 0.77, "RPBE": 0.67}}, "segregation_energy_eV_negative_if_bound": {"r²SCAN": -0.89, "PBEsol": -0.92, "RPBE": -0.84}, "easiest_top_over_the_lowest_state_in_the_perfect_crystal_eV": {"r²SCAN": -0.38, "PBEsol": -0.39, "RPBE": -0.34}, "easiest_direction_less_the_perfect_crystal_eV": {"r²SCAN": 0.34, "PBEsol": 0.38, "RPBE": 0.34}, "agreement": "The methods agree on the sign. In r²SCAN, PBEsol and RPBE the activation energy is higher along the boundary. They span 0.04 eV, or 11% of the largest.", "with_the_segregation_energy_counted": {"about": "That difference plus the segregation energy is the change in the activation energy of the flux of H, while it's dilute and in equilibrium with the perfect crystal. A strongly bound one soon fills its sites, and then gains less.", "easiest_direction_less_the_perfect_crystal_eV": {"r²SCAN": -0.55, "PBEsol": -0.55, "RPBE": -0.5}, "agreement": "The methods agree on the sign. In r²SCAN, PBEsol and RPBE that flux has a lower activation energy along the boundary. They span 0.05 eV, or 9% of the largest."}, "log10_rates": {"about": "The common logarithm of (kT/h) exp(−E/kT), per second, with that activation energy as E. The prefactor is assumed, and entropies and correlation are left out, so it may be off by a few powers of ten.", "at_100_C": {"easiest direction": {"r²SCAN": 6.0, "PBEsol": 5.6, "RPBE": 6.1, "spread": 0.5}, "perfect crystal": {"r²SCAN": 10.6, "PBEsol": 10.7, "RPBE": 10.7, "spread": 0.1}}, "at_400_C": {"easiest direction": {"r²SCAN": 9.3, "PBEsol": 9.1, "RPBE": 9.4, "spread": 0.3}, "perfect crystal": {"r²SCAN": 11.9, "PBEsol": 11.9, "RPBE": 11.9, "spread": 0.0}}}}, "structures": {"of": "H as an interstitial, at the boundary, relaxed in r²SCAN", "cell_A": [[6.6838, 6.6838, 0.0], [-6.6838, 6.6838, 0.0], [0.0, 0.0, 25.7116]], "boundary_at_z_A": 12.86, "symbols": "Mo Mo Mo Mo Mo Mo Mo Mo Mo Mo Mo Mo Mo Mo Mo Mo Mo Mo Mo Mo Mo Mo Mo Mo Mo Mo Mo Mo Mo Mo Mo Mo Mo Mo Mo Mo Mo Mo Mo Mo Mo Mo Mo Mo Mo Mo Mo Mo Mo Mo Mo Mo Mo Mo Mo Mo Mo Mo Mo Mo Mo Mo Mo Mo Mo Mo Mo Mo Mo Mo Mo Mo Mo Mo Mo Mo Mo Mo Mo Mo Mo Mo Mo Mo Mo Mo Mo Mo Mo Mo Mo Mo Mo Mo Mo Mo Mo Mo Mo Mo Mo Mo Mo Mo Mo Mo Mo Mo Mo Mo Mo Mo Mo Mo Mo Mo Mo Mo Mo Mo Mo Mo Mo Mo Mo Mo Mo Mo Mo Mo Mo Mo Mo Mo Mo Mo Mo Mo Mo Mo Mo Mo Mo Mo H", "lowest_form_A": [[-0.0, 12.56, 0.52], [2.23, 11.04, 0.55], [-0.0, 9.53, 0.97], [2.23, 8.12, 1.78], [-0.0, 11.94, 23.91], [-0.0, 6.87, 24.62], [2.23, 8.35, 24.92], [2.23, 5.87, 0.52], [4.46, 4.36, 0.55], [2.23, 2.85, 0.97], [4.46, 1.44, 1.78], [2.23, 5.26, 23.91], [2.23, 0.19, 24.62], [4.46, 1.66, 24.92], [4.46, 12.56, 0.52], [6.68, 11.04, 0.55], [4.46, 9.53, 0.97], [6.68, 8.12, 1.78], [4.46, 11.94, 23.91], [4.46, 6.87, 24.62], [6.68, 8.35, 24.92], [2.23, 13.3, 2.28], [0.0, 11.73, 2.84], [2.23, 10.28, 3.25], [0.0, 8.8, 3.8], [2.23, 7.33, 4.36], [2.23, 12.51, 4.88], [-0.0, 11.02, 5.39], [2.23, 9.54, 5.92], [-0.0, 8.06, 6.44], [-0.0, 13.25, 6.97], [2.23, 11.77, 7.5], [0.0, 10.27, 8.0], [2.23, 8.8, 8.53], [0.0, 7.3, 9.08], [0.0, 12.51, 9.59], [2.22, 11.03, 10.16], [0.0, 9.53, 10.63], [2.22, 8.12, 11.05], [2.22, 13.17, 11.78], [-0.03, 11.68, 12.08], [2.23, 7.48, 13.38], [0.0, 9.0, 13.42], [2.22, 10.52, 13.81], [0.02, 11.92, 14.66], [0.0, 6.75, 15.14], [2.23, 8.31, 15.7], [0.01, 9.76, 16.12], [2.23, 11.24, 16.67], [0.0, 12.71, 17.23], [0.0, 7.53, 17.74], [2.23, 9.02, 18.25], [0.0, 10.51, 18.78], [2.23, 11.99, 19.3], [2.23, 6.8, 19.84], [0.0, 8.28, 20.36], [2.23, 9.78, 20.88], [0.0, 11.25, 21.39], [2.23, 12.75, 21.94], [2.23, 7.55, 22.45], [0.0, 9.03, 23.02], [2.23, 10.51, 23.5], [4.46, 6.61, 2.28], [2.23, 5.05, 2.84], [4.46, 3.6, 3.25], [2.23, 2.12, 3.8], [4.45, 0.65, 4.36], [4.46, 5.83, 4.87], [2.23, 4.34, 5.39], [4.45, 2.85, 5.92], [2.22, 1.37, 6.44], [2.23, 6.56, 6.97], [4.46, 5.08, 7.5], [2.22, 3.59, 8.01], [4.45, 2.1, 8.52], [2.22, 0.61, 9.08], [2.22, 5.82, 9.59], [4.45, 4.34, 10.09], [2.22, 2.85, 10.64], [4.45, 1.42, 11.04], [4.45, 6.57, 11.73], [2.24, 5.02, 12.07], [4.46, 0.81, 13.38], [2.23, 2.32, 13.41], [4.45, 3.83, 13.91], [2.22, 5.24, 14.65], [2.23, 0.07, 15.14], [4.46, 1.62, 15.7], [2.22, 3.07, 16.12], [4.46, 4.56, 16.67], [2.23, 6.03, 17.23], [2.23, 0.85, 17.74], [4.46, 2.34, 18.25], [2.23, 3.82, 18.78], [4.46, 5.31, 19.3], [4.46, 0.12, 19.84], [2.23, 1.6, 20.36], [4.46, 3.09, 20.88], [2.23, 4.57, 21.39], [4.46, 6.07, 21.94], [4.46, 0.86, 22.45], [2.23, 2.34, 23.02], [4.46, 3.83, 23.5], [6.68, 13.3, 2.28], [4.46, 11.73, 2.84], [6.68, 10.28, 3.25], [4.46, 8.8, 3.8], [6.68, 7.33, 4.36], [6.68, 12.51, 4.87], [4.45, 11.02, 5.39], [6.68, 9.54, 5.92], [4.45, 8.06, 6.44], [4.45, 13.25, 6.97], [6.68, 11.77, 7.5], [4.45, 10.28, 8.01], [6.68, 8.8, 8.53], [4.46, 7.31, 9.07], [4.45, 12.51, 9.59], [6.68, 11.03, 10.16], [4.45, 9.55, 10.63], [6.69, 8.12, 11.05], [6.69, 13.17, 11.78], [4.46, 11.71, 12.08], [6.68, 7.48, 13.38], [4.46, 9.01, 13.41], [6.68, 10.52, 13.82], [4.46, 11.92, 14.65], [4.46, 6.75, 15.14], [6.68, 8.31, 15.7], [4.46, 9.76, 16.11], [6.68, 11.24, 16.67], [4.46, 12.71, 17.23], [4.46, 7.53, 17.74], [6.68, 9.02, 18.25], [4.46, 10.51, 18.78], [6.68, 11.99, 19.3], [6.68, 6.8, 19.84], [4.46, 8.28, 20.36], [6.68, 9.78, 20.88], [4.46, 11.25, 21.39], [6.68, 12.75, 21.94], [6.68, 7.55, 22.45], [4.46, 9.03, 23.01], [6.68, 10.51, 23.5], [4.64, 4.69, 12.11]], "top_of_the_easiest_route_A": [[0.0, 12.56, 0.52], [2.23, 11.04, 0.55], [0.0, 9.53, 0.97], [2.23, 8.12, 1.78], [0.0, 11.94, 23.91], [0.0, 6.87, 24.62], [2.23, 8.35, 24.92], [2.23, 5.87, 0.52], [4.46, 4.36, 0.55], [2.23, 2.85, 0.97], [4.46, 1.44, 1.78], [2.23, 5.26, 23.91], [2.23, 0.19, 24.62], [4.46, 1.66, 24.92], [4.46, 12.56, 0.52], [6.68, 11.04, 0.55], [4.46, 9.53, 0.97], [6.68, 8.12, 1.78], [4.46, 11.94, 23.91], [4.46, 6.87, 24.62], [6.68, 8.35, 24.92], [2.23, 13.29, 2.28], [0.0, 11.73, 2.84], [2.23, 10.28, 3.25], [0.0, 8.8, 3.8], [2.23, 7.33, 4.36], [2.23, 12.51, 4.88], [0.0, 11.02, 5.39], [2.23, 9.54, 5.92], [0.0, 8.06, 6.44], [0.0, 13.24, 6.98], [2.23, 11.76, 7.5], [0.0, 10.27, 8.01], [2.23, 8.8, 8.53], [-0.0, 7.29, 9.07], [0.03, 12.49, 9.61], [2.23, 11.01, 10.18], [-0.01, 9.5, 10.61], [2.23, 8.11, 11.05], [2.23, 12.84, 12.32], [-0.06, 11.6, 12.07], [2.23, 7.48, 13.39], [-0.01, 8.99, 13.42], [2.23, 10.52, 13.84], [0.0, 11.94, 14.64], [-0.01, 6.75, 15.13], [2.22, 8.31, 15.71], [0.0, 9.76, 16.1], [2.23, 11.24, 16.67], [-0.0, 12.72, 17.23], [-0.01, 7.53, 17.74], [2.22, 9.02, 18.25], [-0.0, 10.51, 18.78], [2.22, 11.99, 19.3], [2.23, 6.8, 19.84], [0.0, 8.28, 20.36], [2.23, 9.78, 20.88], [-0.0, 11.25, 21.39], [2.23, 12.75, 21.94], [2.23, 7.55, 22.45], [-0.0, 9.03, 23.01], [2.23, 10.51, 23.5], [4.46, 6.61, 2.28], [2.23, 5.05, 2.84], [4.46, 3.6, 3.25], [2.23, 2.12, 3.8], [4.45, 0.65, 4.37], [4.46, 5.83, 4.87], [2.23, 4.34, 5.39], [4.46, 2.85, 5.92], [2.23, 1.36, 6.44], [2.23, 6.56, 6.97], [4.47, 5.08, 7.5], [2.23, 3.6, 8.0], [4.45, 2.11, 8.52], [2.23, 0.6, 9.09], [2.23, 5.84, 9.58], [4.46, 4.34, 10.14], [2.24, 2.92, 10.6], [4.45, 1.43, 11.02], [4.46, 6.5, 11.75], [2.23, 5.06, 12.07], [4.44, 0.81, 13.36], [2.22, 2.36, 13.4], [4.43, 3.83, 13.84], [2.22, 5.24, 14.65], [2.22, 0.08, 15.16], [4.45, 1.63, 15.69], [2.23, 3.08, 16.11], [4.46, 4.56, 16.66], [2.22, 6.03, 17.23], [2.23, 0.86, 17.74], [4.46, 2.35, 18.25], [2.23, 3.83, 18.78], [4.45, 5.31, 19.3], [4.45, 0.12, 19.84], [2.23, 1.6, 20.36], [4.46, 3.09, 20.87], [2.23, 4.57, 21.39], [4.45, 6.07, 21.94], [4.46, 0.86, 22.45], [2.23, 2.35, 23.01], [4.46, 3.83, 23.5], [6.68, 13.3, 2.28], [4.46, 11.73, 2.84], [6.68, 10.28, 3.25], [4.46, 8.8, 3.8], [6.69, 7.33, 4.37], [6.68, 12.51, 4.88], [4.46, 11.02, 5.39], [6.69, 9.53, 5.92], [4.46, 8.06, 6.44], [4.45, 13.24, 6.98], [6.68, 11.77, 7.5], [4.46, 10.27, 8.01], [6.69, 8.8, 8.52], [4.46, 7.29, 9.08], [4.43, 12.5, 9.61], [6.69, 11.02, 10.15], [4.47, 9.5, 10.61], [6.71, 8.1, 11.03], [6.68, 13.18, 11.76], [4.52, 11.6, 12.07], [6.69, 7.49, 13.37], [4.46, 8.99, 13.42], [6.7, 10.51, 13.84], [4.45, 11.94, 14.64], [4.46, 6.75, 15.13], [6.68, 8.32, 15.69], [4.45, 9.76, 16.1], [6.68, 11.25, 16.66], [4.45, 12.72, 17.23], [4.46, 7.53, 17.74], [6.68, 9.03, 18.25], [4.45, 10.51, 18.78], [6.68, 12.0, 19.3], [6.68, 6.8, 19.84], [4.45, 8.28, 20.36], [6.68, 9.78, 20.88], [4.45, 11.25, 21.39], [6.68, 12.75, 21.94], [6.68, 7.55, 22.45], [4.45, 9.03, 23.01], [6.68, 10.51, 23.5], [2.01, 1.22, 11.37]]}, "run_times": ["search for forms and paths on the learned potential PET-MAD, 16 runs (128 to 145 atoms): 2 to 2,050 s each on 8 vCPUs (AMD EPYC, Intel Xeon).", "search for forms and paths on the learned potential PET-MAD (145 atoms): 7,892 s on 16 vCPUs (AMD EPYC).", "r²SCAN relaxations of forms, paths and saddles in the DFT code, 40 runs (144 to 145 atoms): 273 to 2,158 s each on 16 vCPUs (AMD EPYC, AMD EPYC 9755, Intel Xeon, Intel Xeon 6975P-C).", "r²SCAN single point, with a search for lower electronic states, in the DFT code, 14 runs (144 to 145 atoms): 42 to 63 s each on one H100.", "PBEsol stresses of the perfect crystal, for its lattice, in the DFT code (1 atoms): 5 s on 16 vCPUs (AMD EPYC).", "PBEsol single point, with a search for lower electronic states, in the DFT code, 7 runs (144 to 145 atoms): 27 to 38 s each on one H100.", "RPBE stresses of the perfect crystal, for its lattice, in the DFT code (1 atoms): 4 s on 16 vCPUs (AMD EPYC).", "RPBE single point, with a search for lower electronic states, in the DFT code, 7 runs (144 to 145 atoms): 27 to 39 s each on one H100.", "r²SCAN relaxations of forms, paths and saddles in the DFT code, 5 runs (128 to 129 atoms): 92 to 559 s each on 8 vCPUs (AMD EPYC).", "r²SCAN single point, with a search for lower electronic states, in the DFT code, 2 runs (128 atoms): 387 to 476 s each on 16 vCPUs (AMD EPYC).", "PBEsol single point, with a search for lower electronic states, in the DFT code, 3 runs (128 to 129 atoms): 30 to 31 s each on one H200.", "RPBE single point, with a search for lower electronic states, in the DFT code, 3 runs (128 to 129 atoms): 20 to 23 s each on one H200.", "r²SCAN single point, with a search for lower electronic states, in the DFT code, 2 runs (129 atoms): 32 to 33 s each on one H200.", "PBEsol single point, with a search for lower electronic states, in the DFT code (128 atoms): 217 s on 16 vCPUs (AMD EPYC).", "RPBE single point, with a search for lower electronic states, in the DFT code (128 atoms): 160 s on 16 vCPUs (AMD EPYC)."]}